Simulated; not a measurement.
{"material": "R32 Ni₃Se₂(10-11) on C2/m Al₂O₃(100)", "family": "metals on semiconductors and insulators", "design": {"substrate": "Al2O3 C2/m", "film": "Ni3Se2", "fit": 1}, "method": "One abrupt interface between two stoichiometric slabs in vacuum, at 0 K, with the film strained to the substrate. Indices are on the axes of each space group's standard setting. Each crystal was relaxed beforehand in r²SCAN+rVV10 in VASP. The learned potential PET-MAD ranked its faces and endings, and with D3 chose the arrangement, and but for magnetic metals and some other magnets set the film's thinning and inner displacements and each slab's far face, which DFT holds as they are. r²SCAN+rVV10 in our DFT code (PAW, 480 eV, dipole correction) relaxed up to 6 Å on each side of the interface, and the same atoms of each slab alone, for up to three pairs of endings. The values are those of the pair with the highest work of separation less the cost of its two cuts, which is the potential's less what the bare slabs gain in DFT. Band edges are those of the unstrained bulk crystals in HSE06, plus any spin–orbit shift from r²SCAN in VASP, lined up by the atoms' potentials in each slab's middle, and followed to the interface along any field there.", "check_against_measurements": {"summary": "The barriers were compared with published measurements on 249 pairs, whatever face was measured and with a pair's two barriers related by its measured gap, and were 0.45 eV off for electrons and 0.53 for holes (root mean square), with the largest misses on wide gaps. Their differences between two substrates under one metal beat predicting none, though for electrons only narrowly without the gaps of over 5 eV, but those between two metals on one substrate didn't: they were 0.44 eV off against 0.38, though 70% of those measured at 0.2 eV or more had the right sign. The works were compared with those of 62 pairs, mostly from liquid drops on ceramics or glass and then raised by 28% (the median by which the solid metals' calculated surface energies exceed their liquids' measured surface tensions), and were 0.76 J/m² too high on average, most of all on nitrides, SiC and diamond, and their differences were worse than predicting none (1.04 against 0.54 J/m²). The dipole is unchecked. Where two metals' barriers were calculated to differ by 0.65 eV or more, the measured difference was typically a third of that, so a ranking of metals is the calculation's, and may not hold in real contacts. The 25 electron barriers that were calculated at 0.6 eV or less, with 1.5 eV or more for holes, were 0.5 eV too low on average. About a fifth of the library was added after this comparison: most of its magnets, ordered alloys and semimetals, every crystal of over 24 atoms, and those with Pr, Nd or a noble gas. Eleven electron barriers with those metals, seven of them Cr's, were then 0.77 eV off, or 0.43 without Cr on BN, which was 2.2 eV too low. Three more were stopped unfinished.", "properties": {"electron barrier": {"bar": "missed, with an error in a change of substrate of 0.63 eV, against a bar of 0.40 and 1.31 for predicting no change", "least_change_taken_as_resolved": "0.65 eV"}, "hole barrier": {"bar": "missed, with an error in a change of substrate of 0.80 eV, against a bar of 0.40 and 1.71 for predicting no change", "least_change_taken_as_resolved": "0.8 eV"}}, "failed": {"a barrier's change between two metals on one substrate": "an error of 0.44 eV, against a bar of 0.40 and 0.38 for predicting no change", "work of separation": "an error in a change of 1.04 J/m², against a bar of 0.45 and 0.54 for predicting no change"}}, "known_limit": "Against measurements of liquid metals on crystals with a gap, this method's works of separation did worse than predicting no change. They are those of ideal, clean faces, and can be many times the measured ones, above all on diamond, SiC and nitrides. Our DFT code often warns that a k-mesh, which is shifted off Γ, lacks the crystal's symmetry. For 107 bulk crystals with that warning, the HSE06 gaps were within 0.1 eV of VASP's. Its effect on the slabs is untested.", "warnings": ["Nothing tests how far the two crystals would react in time, or whether this interface could be grown. Other faces, endings or oxygen contents can give very different values."], "substrate": {"formula": "Al2O3", "space_group": "C2/m", "lattice_lengths_A": [11.754, 2.903, 5.61], "face": "(100)", "cells_in_the_ending": 1, "outer_planes_before_relaxing": "AlO₂, Al at 0.9 Å, O₂ at 2.0 Å", "on_the_relaxed_bare_face": "each element's outermost atom lies at a depth of 0.0 Å for O and 0.3 Å for Al", "hse06_gap_eV": 6.64, "r2scan_rvv10_gap_without_spin_orbit_coupling_eV": 5.57, "spin_orbit_coupling_included": false, "bare_ionisation_energy_eV": 7.94, "bare_electron_affinity_eV": 1.3}, "film": {"formula": "Ni3Se2", "space_group": "R32", "lattice_lengths_A": [5.96, 5.96, 7.173], "face": "(10-11)", "cells_in_the_ending": 1, "outer_planes_before_relaxing": "NiSe, Ni at 1.1 Å, NiSe at 2.1 Å", "on_the_relaxed_bare_face": "each element's outermost atom lies at a depth of 0.0 Å for Se and 0.3 Å for Ni", "note": "The lattice lengths are the unstrained crystal's, and the bare levels the strained film's.", "bare_work_function_eV": 4.67}, "fit": "2 cells of Ni₃Se₂(10-11) on 2 of Al₂O₃(100), with [10-1-2] along [001], in 32.6 Å² and 110 atoms; the film is strained by −2.6% and −4.8% in the plane and +3.8% along its normal", "values": {"electron_barrier_eV": 3.33, "hole_barrier_eV": 3.31, "work_of_separation_J_per_m2": 0.39, "shortest_distance_across_A": 3.06, "interface_dipole_eV": 0.04}, "standard_errors": {}, "definitions": {"electron_barrier_eV": "The substrate's conduction edge less the Fermi level.", "hole_barrier_eV": "The Fermi level less the substrate's valence edge.", "work_of_separation_J_per_m2": "The energy to part the interface into two relaxed slabs, with the film still strained.", "shortest_distance_across_A": "The shortest distance between an atom of the substrate and one of the film.", "interface_dipole_eV": "How far joining raises the film's levels against the substrate's, from where a common vacuum level puts them."}, "search": ["the learned potential PET-MAD, with D3's dispersion, relaxed 32 placings, and has a work of separation of 0.46 J/m² for this one", "Al₂O₃ ends, before relaxing and in one cell of its face, in AlO₂, Al at 0.9 Å, O₂ at 2.0 Å", "Ni₃Se₂ ends, before relaxing and in one cell of its face, in NiSe, Ni at 1.1 Å, NiSe at 2.1 Å", "Ni₃Se₂ is chiral, and the search may have laid it in either hand"], "other_endings": [], "bonding": "shortest distance across 3.06 Å (Se–Al, the film's atom first); contacts within 1.17 times their covalent radii and 0.7 Å of both atoms' shortest: none", "structure": {"cell_A": [[0.0, 5.61, 0.0], [-5.806, 0.0, 0.0], [0.0, 0.0, 48.0]], "symbols": "O O Al Al O O Al Al O O O O Al Al O O Al Al O O O O Al Al O O Al Al O O O O Al Al O O Al Al O O O O Al Al O O Al Al O O O O Al Al O O Al Al O O O O Al Al O O Al Al O O O O Al Al O O Al Al O O Se Ni Ni Ni Se Se Ni Ni Ni Se Se Ni Ni Ni Se Se Ni Ni Ni Se Se Ni Ni Ni Se Se Ni Ni Ni Se", "substrate_atoms": 80, "positions_from_the_learned_potential_A": [[-1.45, 1.14, 6.51], [-1.45, 4.31, 6.54], [-2.9, 5.53, 6.77], [-1.45, 2.72, 7.35], [-2.9, 2.7, 8.37], [-2.9, 5.56, 8.59], [-1.45, 5.52, 9.56], [-2.9, 2.8, 10.25], [-1.45, 3.97, 10.34], [-1.45, 1.45, 10.45], [-2.9, 2.64, 12.2], [-0.0, 0.11, 12.32], [-1.45, 1.28, 12.37], [-2.9, 4.16, 13.13], [-1.45, 4.11, 14.12], [-1.45, 1.41, 14.22], [-2.9, 1.36, 15.21], [-1.45, 4.23, 15.97], [-2.9, 5.41, 16.02], [-0.0, 2.88, 16.14], [-1.45, 4.06, 17.9], [-1.45, 1.53, 18.03], [-2.9, 2.71, 18.07], [-1.45, 5.59, 18.84], [-2.9, 5.54, 19.82], [-2.9, 2.83, 19.93], [-1.45, 2.78, 20.91], [-2.9, 0.05, 21.68], [-1.45, 1.23, 21.72], [-1.45, 4.31, 21.85], [-2.9, 5.49, 23.6], [-5.8, 2.98, 23.71], [-1.45, 4.14, 23.78], [-2.9, 1.42, 24.49], [-1.45, 1.38, 25.45], [-1.45, 4.24, 25.67], [-0.0, 4.22, 26.67], [-1.45, 1.41, 27.26], [-0.01, 2.63, 27.49], [-0.0, 0.18, 27.53], [-4.35, 1.14, 6.51], [-4.35, 4.31, 6.54], [-5.81, 5.53, 6.77], [-4.35, 2.72, 7.35], [-5.81, 2.7, 8.37], [-5.8, 5.56, 8.59], [-4.35, 5.52, 9.56], [-5.8, 2.8, 10.25], [-4.35, 3.97, 10.34], [-4.35, 1.45, 10.45], [-5.81, 2.64, 12.2], [-2.9, 0.11, 12.32], [-4.35, 1.28, 12.37], [0.0, 4.16, 13.13], [-4.35, 4.11, 14.12], [-4.35, 1.41, 14.22], [0.0, 1.36, 15.21], [-4.35, 4.23, 15.97], [0.0, 5.41, 16.02], [-2.9, 2.88, 16.14], [-4.35, 4.06, 17.9], [-4.35, 1.53, 18.03], [0.0, 2.71, 18.07], [-4.35, 5.59, 18.84], [0.0, 5.54, 19.82], [0.0, 2.83, 19.93], [-4.35, 2.78, 20.91], [0.0, 0.05, 21.68], [-4.35, 1.23, 21.72], [-4.35, 4.31, 21.85], [-5.8, 5.49, 23.6], [-2.9, 2.97, 23.71], [-4.35, 4.14, 23.78], [-5.8, 1.42, 24.49], [-4.35, 1.38, 25.47], [-4.35, 4.24, 25.67], [-2.9, 4.23, 26.67], [-4.35, 1.41, 27.3], [-2.89, 2.64, 27.51], [-2.9, 0.19, 27.52], [-1.64, 1.8, 41.49], [-2.42, 3.89, 41.09], [-3.07, 0.44, 40.23], [-5.14, 5.26, 39.09], [-1.59, 4.7, 39.05], [-1.56, 1.71, 36.99], [-2.25, 3.9, 36.93], [-3.03, 0.38, 35.85], [-5.15, 5.28, 34.77], [-1.56, 4.66, 34.71], [-1.57, 1.68, 32.65], [-2.23, 3.91, 32.62], [-3.04, 0.33, 31.49], [-2.36, 2.47, 30.56], [-1.6, 4.57, 30.32], [-4.54, 4.61, 41.49], [-5.33, 1.08, 41.09], [-0.17, 3.25, 40.23], [-2.23, 2.45, 39.09], [-4.49, 1.9, 39.05], [-4.47, 4.51, 36.99], [-5.15, 1.09, 36.93], [-0.13, 3.19, 35.85], [-2.25, 2.48, 34.77], [-4.47, 1.86, 34.71], [-4.47, 4.48, 32.65], [-5.14, 1.09, 32.62], [-0.14, 3.13, 31.48], [-5.27, 5.27, 30.56], [-4.49, 1.77, 30.31]], "relaxed_positions_A": [[-1.45, 1.14, 6.51], [-1.45, 4.31, 6.54], [-2.9, 5.53, 6.77], [-1.45, 2.72, 7.35], [-2.9, 2.7, 8.37], [-2.9, 5.56, 8.59], [-1.45, 5.52, 9.56], [-2.9, 2.8, 10.25], [-1.45, 3.97, 10.34], [-1.45, 1.45, 10.45], [-2.9, 2.64, 12.2], [0.0, 0.11, 12.32], [-1.45, 1.28, 12.37], [-2.9, 4.16, 13.13], [-1.45, 4.11, 14.12], [-1.45, 1.41, 14.22], [-2.9, 1.36, 15.21], [-1.45, 4.23, 15.97], [-2.9, 5.41, 16.02], [0.0, 2.88, 16.14], [-1.45, 4.06, 17.9], [-1.45, 1.53, 18.03], [-2.9, 2.71, 18.07], [-1.45, 5.59, 18.84], [-2.9, 5.54, 19.82], [-2.9, 2.83, 19.93], [-1.45, 2.78, 20.91], [-2.9, 0.05, 21.68], [-1.45, 1.23, 21.72], [-1.45, 4.31, 21.85], [-2.91, 5.48, 23.6], [-5.81, 2.97, 23.72], [-1.45, 4.14, 23.79], [-2.91, 1.41, 24.5], [-1.45, 1.37, 25.46], [-1.46, 4.24, 25.67], [-0.0, 4.21, 26.67], [-1.45, 1.4, 27.27], [-0.01, 2.63, 27.49], [-0.01, 0.17, 27.52], [-4.35, 1.14, 6.51], [-4.35, 4.31, 6.54], [-5.81, 5.53, 6.77], [-4.35, 2.72, 7.35], [-5.81, 2.7, 8.37], [-5.8, 5.56, 8.59], [-4.35, 5.52, 9.56], [-5.8, 2.8, 10.25], [-4.35, 3.97, 10.34], [-4.35, 1.45, 10.45], [-5.81, 2.64, 12.2], [-2.9, 0.11, 12.32], [-4.35, 1.28, 12.37], [0.0, 4.16, 13.13], [-4.35, 4.11, 14.12], [-4.35, 1.41, 14.22], [0.0, 1.36, 15.21], [-4.35, 4.23, 15.97], [0.0, 5.41, 16.02], [-2.9, 2.88, 16.14], [-4.35, 4.06, 17.9], [-4.35, 1.53, 18.03], [0.0, 2.71, 18.07], [-4.35, 5.59, 18.84], [0.0, 5.54, 19.82], [0.0, 2.83, 19.93], [-4.35, 2.78, 20.91], [0.0, 0.05, 21.68], [-4.35, 1.23, 21.72], [-4.35, 4.31, 21.85], [-5.8, 5.48, 23.6], [-2.91, 2.97, 23.71], [-4.35, 4.14, 23.79], [-5.8, 1.41, 24.5], [-4.36, 1.38, 25.47], [-4.36, 4.23, 25.67], [-2.9, 4.22, 26.68], [-4.36, 1.4, 27.3], [-2.9, 2.63, 27.5], [-2.9, 0.18, 27.52], [-1.63, 1.84, 41.51], [-2.41, 3.93, 41.12], [-3.06, 0.48, 40.26], [-5.13, 5.29, 39.12], [-1.58, 4.74, 39.08], [-1.55, 1.74, 37.02], [-2.24, 3.93, 36.96], [-3.02, 0.42, 35.88], [-5.14, 5.31, 34.81], [-1.55, 4.69, 34.74], [-1.56, 1.68, 32.7], [-2.22, 3.9, 32.65], [-3.04, 0.33, 31.53], [-2.34, 2.46, 30.62], [-1.6, 4.57, 30.34], [-4.53, 4.65, 41.51], [-5.32, 1.12, 41.12], [-0.16, 3.29, 40.26], [-2.22, 2.49, 39.12], [-4.48, 1.94, 39.08], [-4.46, 4.55, 37.02], [-5.15, 1.13, 36.96], [-0.12, 3.22, 35.88], [-2.24, 2.51, 34.81], [-4.46, 1.88, 34.74], [-4.46, 4.48, 32.7], [-5.14, 1.08, 32.65], [-0.13, 3.13, 31.53], [-5.26, 5.27, 30.61], [-4.49, 1.77, 30.33]], "largest_force_eV_per_A": 0.063}, "run_times": ["structure search with the learned potential PET-MAD and D3 (110 atoms): 207 s on 16 vCPUs (AMD EPYC).", "r²SCAN+rVV10 potentials and edges of a bulk crystal in our DFT code (10 atoms): 5 s on 16 vCPUs (Intel Xeon).", "HSE06 band edges of a bulk crystal in our DFT code (10 atoms): 27 s on 16 vCPUs (Intel Xeon).", "r²SCAN+rVV10 relaxation of a slab in our DFT code, 3 runs (30 to 110 atoms): 31 to 346 s each on 16 vCPUs (AMD EPYC).", "r²SCAN+rVV10 single point of a slab in our DFT code, 3 runs (30 to 110 atoms): 23 to 225 s each on 16 vCPUs (AMD EPYC)."]}